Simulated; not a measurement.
{"property": "local vibrational modes of a defect", "host": "monoclinic ZrO₂", "formula": "ZrO2", "defect": "N on a site of O", "symbol": "N_O", "charge": "+2", "space_group_of_the_host": "P2_1/c", "series": ["Local modes of an atom on a site of O in monoclinic ZrO₂", "Local modes of N_O in monoclinic ZrO₂, by charge", "Local modes of N_O(+2) across hosts"], "method": "Every value is calculated by DFT, and not measured, in the plane-wave PAW program VASP 6.6.1, and is in the meta-GGA r²SCAN unless it's under another method's name. The cell has 72 sites, on the lattice of r²SCAN in our DFT code, with one mean-value k-point, a cutoff of 500 eV and the PAW files N_GW_new, O_GW_new and Zr_sv_GW. Its charge has a uniform background, and its forces no correction for that. Each run began with a rough one in PBEsol, from neutral atoms, whose mismatch in charge can set off a BRMIX warning there. The form and spin that it starts from were the lowest at this charge in HSE06, in a search of many sites, shapes and spins in our DFT code, on an earlier build, in which this charge is stable for some Fermi levels. That leaves out states whose carrier spreads into the host's bands. Such a search misses a lower form in about 4% of cases. r²SCAN relaxed that start, and moved the light atom (N#1) by ±0.02 Å along three axes. The other force constants began as the perfect supercell's in r²SCAN, with guessed springs for new bonds. Those that a local mode needs were then calculated, by further moves along it, until at least 95% of it lay along calculated moves. That analysis is by our own code. To compare methods, the screened hybrid HSE06 and the GGAs PBEsol and RPBE were each set to relax the defect in that cell, and to move it there along the highest of those modes, up to three (only the highest of a degenerate set), allowing for a small change in their shape. All keep that one lattice. Each method's own would change its values. There is no dispersion term, spin–orbit coupling, temperature or zero-point expansion of the lattice.", "lab_check": "For modes of heavier atoms, r²SCAN passed a check against 45 measured lines in semiconductors, with none in an oxide. It found no mode for one. Its harmonic values of the rest were 2.0% off on average and 9% at worst, and its changes between defects in one host were 8% off, with the right sign in 269 of the 270 that were over 3%. HSE06 was about 2% off, and PBEsol and RPBE 3 to 4% too low. Over both H and heavier atoms, 45 isotope shifts were 4.6% off. Most of the measured lines were read in abstracts, reviews and tables, and no mode in a gap of the host's bands was among them.", "known_error": "In 95 defects in oxides, nitrides and other crystals with wide gaps, a cell of about twice this size changed local modes by 0.5% on average and 2.6% at most, but for one that relaxed otherwise. A 2×2×2 k-mesh changed those of about 120 defects by 0.2% on average and 3% at most. Harder PAW files at 950 eV changed 115 defects' modes by 0.5% on average and 7% at most. Moving every atom changed three defects' by at most 0.2%. A mode near a band's edge can count as local in one cell and not in another, and one can be missed if it's weakly localised, above all in a gap, or if it lies mostly on a displaced neighbour. Under 1,000 cm⁻¹ HSE06's values, which come from its forces, are now and then rough. ", "definitions": "A local mode here lies outside the perfect crystal's phonon bands (over 1% above their top, or in a gap and 2.5% clear of them), and has at least 30% of its kinetic energy on the light atoms and their neighbours. The defect's other atoms may have modes of their own, which are given apart, and only where they were calculated and lie over 2% above the bands. The point group is that of the atoms within about 3 Å of the defect, to 0.05 Å. Modes that it makes degenerate are given as one, at their mean, since the cell's shape and its k-points can split them, and can lower the point group too. Wavenumbers are harmonic unless they're called anharmonic, and are for each element's commonest isotope. Whether a mode shows in infrared absorption or Raman scattering isn't calculated. A light atom's force constants and own wavenumbers are with every other atom held, along its three principal axes, and aren't lines of a spectrum. Its quartiles are those of the wavenumbers among which its kinetic energy along that axis is shared once all atoms move. Inside the host's bands these are rough, since they rest mostly on the perfect crystal's force constants, and are no sharp lines. A small v is a vacancy.", "structure_in_r²SCAN": {"shape": "One N lies 0.90 Å from a 3-fold site of O, with 1 O at 1.39 Å and 2 Zr at 2.16 to 2.26 Å.", "point_group": "C1", "atoms_Å": {"N#1": "0.000 0.000 0.000", "O#2": "0.146 -0.441 -1.308", "Zr#3": "1.330 -1.686 0.215", "Zr#4": "-1.861 1.160 0.531"}, "largest_force_left_eV/Å": 0.007}, "electrons_in_r²SCAN": {"net_spin_μB": 1, "moments_in_the_atoms'_spheres_μB": {"N#1": 0.58, "O#2": 0.1}, "least_gap_within_one_spin_at_the_k_point_eV": 1.9, "energies_of_other_net_spins_above_it_unrelaxed_eV": {"3 μB": 3.8}}, "top_of_the_host's_phonon_bands_in_r²SCAN": "806 cm⁻¹, from the force constants of a perfect cell of 144 sites. Those lack the long-range field of the longest longitudinal optical waves, which may lie higher, or in a gap. Without that field a gap among the optical bands can also close, and a mode in it then isn't listed.", "local_modes": [{"r²SCAN_wavenumber_cm⁻¹": 997, "degeneracy": 1, "lies": "24% above the host's phonon bands", "motion": "It mainly stretches O#2–N#1.", "shares_of_its_kinetic_energy": {"N#1": 0.55, "O#2": 0.44}, "moves_for_a_longest_of_1": {"N#1": "-0.20 0.41 0.89", "O#2": "0.06 -0.24 -0.80"}, "changes_of_bonds_with_those_moves": {"N#1–O#2": 1.83, "N#1–Zr#3": 0.36, "N#1–Zr#4": -0.6}, "isotopes_in_r²SCAN": [{"change": "¹⁵N in place of ¹⁴N at N#1", "wavenumber_cm⁻¹": 978, "shift_cm⁻¹": -18.2}, {"change": "¹⁸O in place of ¹⁶O at O#2", "wavenumber_cm⁻¹": 972, "shift_cm⁻¹": -24.6}], "by_method_cm⁻¹": {"r²SCAN": 997, "HSE06": 1067, "PBEsol": 1013, "RPBE": 980}, "methods'_range_as_%_of_their_mean": 8.7}], "light_atoms_in_r²SCAN": [{"atom": "N#1", "neighbours_Å": {"O#2": 1.387, "Zr#3": 2.158, "Zr#4": 2.257}, "principal_axes": [{"axis": "-0.32 0.52 0.79", "force_constant_eV/Å²": 30.8, "own_wavenumber_cm⁻¹": 773, "quartiles_cm⁻¹": [250, 1000, 1000]}, {"axis": "-0.70 0.43 -0.57", "force_constant_eV/Å²": 16.4, "own_wavenumber_cm⁻¹": 564, "quartiles_cm⁻¹": [470, 600, 670]}, {"axis": "0.64 0.74 -0.22", "force_constant_eV/Å²": 5.54, "own_wavenumber_cm⁻¹": 328, "quartiles_cm⁻¹": [270, 330, 360]}]}], "bonds_by_method_Å": {"N#1–O#2": {"r²SCAN": 1.387, "HSE06": 1.369, "PBEsol": 1.376, "RPBE": 1.392}}, "host_crystal": {"primitive_cell_Å": ["5.1534 0.0000 -0.0098", "0.0000 5.2249 0.0000", "-0.8617 0.0000 5.2606"], "supercell_matrices": {"72 sites": [[-1, 1, 1], [-1, -1, 1], [1, 0, 2]]}}, "run_times": ["r²SCAN relaxation, force constants and local modes, in VASP, in the small cell (72 atoms): 2,383 s on 16 vCPUs (AMD EPYC).", "HSE06 relaxation and displacements, in VASP, in the small cell (72 atoms): 4,684 s on 32 vCPUs (AMD EPYC).", "PBEsol relaxation and displacements, in VASP, in the small cell (72 atoms): 1,444 s on 16 vCPUs (AMD EPYC).", "RPBE relaxation and displacements, in VASP, in the small cell (72 atoms): 1,138 s on 16 vCPUs (Intel Xeon).", "r²SCAN single point at another spin, in VASP, in the small cell (72 atoms): 233 s on 16 vCPUs (AMD EPYC)."]}